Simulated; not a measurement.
{"material": "amorphous Si₈₂Y₁₈ oxynitride with 15% N", "family": "silicate, aluminate and oxynitride glasses", "design": {"Al": 0, "Mg": 0, "Sr": 0, "La": 0, "Y": 18, "Sc": 0, "Ta": 0, "Ti": 0, "nitrogen": 15}, "nominal_atomic_percent": {"Si": 29.53, "Y": 6.48, "O": 54.39, "N": 9.6}, "method": "One small cell of this glass, which a learned potential quenched from the melt. r²SCAN in the DFT code relaxed the atoms without spin, in a cell whose volume the potential had set, and HSE06 was run on the result. A gap lies between a cell's highest filled and lowest empty levels at Γ, so tail and defect states count. The formation energy is from the elements' crystals and O₂ and N₂ molecules, with no correction. The quench is many orders of magnitude faster than any real melt's, and the glass has no hydrogen or pores, so a deposited film may be denser or lighter. This composition may crystallise, unmix or lose nitrogen when it is really melted.", "check_against_measurements": "None of these values has been checked against measurements.", "atoms_in_the_cell": {"N": 7, "O": 43, "Si": 23, "Y": 5}, "shows_crystalline_order": false, "formation_energy_ev_per_atom": -2.756, "r2scan_gap_ev": 4.321, "hse06_gap_ev": 5.305, "relaxation": {"converged": true, "steps": 7, "energy_change_ev": -0.08, "largest_force_left_ev_per_angstrom": 0.034}, "structure_from_the_learned_potential": {"cubic_cell_side_angstrom": 10.24, "positions_angstrom": {"N": [[7.867, 1.941, 3.631], [9.429, 8.186, 0.824], [0.658, 10.115, 0.371], [4.602, 7.832, 6.209], [3.831, 5.411, 7.87], [4.59, 1.552, 10.121], [0.906, 9.182, 5.752]], "O": [[4.604, 0.131, 7.608], [8.736, 10.038, 8.895], [0.586, 6.862, 4.207], [8.046, 5.517, 4.929], [2.682, 1.106, 4.992], [0.419, 9.287, 3.019], [8.409, 5.441, 7.579], [1.097, 1.238, 7.135], [2.981, 3.336, 6.252], [4.924, 2.795, 7.751], [1.153, 6.61, 6.839], [7.205, 6.549, 0.043], [0.583, 3.878, 7.337], [6.762, 0.013, 1.145], [9.692, 5.573, 0.331], [7.578, 7.62, 6.432], [6.303, 9.126, 4.523], [0.043, 1.214, 4.611], [0.209, 2.285, 9.53], [4.226, 9.705, 1.488], [3.859, 8.295, 3.589], [5.417, 1.832, 2.362], [4.376, 6.889, 1.478], [8.92, 2.059, 7.47], [4.907, 8.041, 8.889], [10.136, 3.773, 4.005], [7.741, 10.225, 6.453], [5.971, 5.52, 6.415], [4.048, 4.171, 0.859], [5.868, 6.659, 3.872], [0.204, 8.2, 8.46], [9.932, 1.766, 2.016], [2.164, 2.163, 1.058], [3.589, 5.706, 5.063], [6.734, 1.237, 8.588], [2.745, 3.209, 9.002], [2.616, 8.732, 7.793], [8.781, 8.767, 4.424], [2.127, 8.047, 1.521], [2.887, 3.531, 3.735], [6.363, 4.26, 3.205], [8.118, 6.291, 2.441], [5.127, 2.479, 4.737]], "Si": [[9.812, 9.156, 9.641], [8.038, 0.777, 7.827], [5.15, 1.381, 8.509], [5.299, 0.675, 1.191], [4.239, 8.773, 7.647], [0.721, 8.804, 1.503], [1.264, 8.194, 7.14], [3.477, 2.548, 4.876], [5.097, 7.999, 4.583], [7.196, 5.677, 3.586], [3.69, 8.275, 1.957], [3.426, 2.806, 0.214], [0.215, 2.405, 7.879], [7.592, 8.936, 5.538], [0.193, 8.373, 4.4], [9.548, 2.355, 3.636], [1.213, 0.664, 5.606], [8.573, 6.586, 0.867], [4.411, 6.087, 6.436], [0.698, 1.578, 0.681], [3.609, 3.756, 7.724], [6.304, 2.551, 3.54], [7.505, 5.978, 6.416]], "Y": [[8.308, 10.193, 2.53], [0.008, 5.61, 8.521], [1.278, 4.986, 5.174], [5.162, 6.178, 9.769], [4.17, 5.09, 2.922]]}}, "structure_relaxed_by_dft": {"cubic_cell_side_angstrom": 10.24, "positions_angstrom": {"N": [[7.863, 1.947, 3.608], [9.456, 8.152, 0.839], [0.624, 10.127, 0.42], [4.585, 7.814, 6.196], [3.825, 5.407, 7.854], [4.59, 1.54, 10.103], [0.893, 9.19, 5.767]], "O": [[4.619, 0.129, 7.572], [8.741, 10.012, 8.904], [0.554, 6.876, 4.193], [8.038, 5.517, 4.941], [2.675, 1.09, 5.0], [0.438, 9.297, 3.039], [8.375, 5.468, 7.604], [1.114, 1.252, 7.149], [2.971, 3.328, 6.25], [4.939, 2.795, 7.75], [1.15, 6.629, 6.828], [7.232, 6.556, 0.033], [0.559, 3.872, 7.344], [6.781, 0.054, 1.136], [9.713, 5.545, 0.334], [7.551, 7.627, 6.421], [6.276, 9.149, 4.545], [0.036, 1.254, 4.636], [0.21, 2.286, 9.544], [4.258, 9.707, 1.481], [3.863, 8.296, 3.576], [5.389, 1.847, 2.364], [4.375, 6.884, 1.458], [8.924, 2.042, 7.484], [4.937, 8.057, 8.869], [10.117, 3.806, 4.007], [7.744, 10.227, 6.455], [5.955, 5.511, 6.413], [4.065, 4.146, 0.846], [5.87, 6.669, 3.865], [0.241, 8.194, 8.496], [9.949, 1.793, 2.039], [2.177, 2.168, 1.058], [3.58, 5.681, 5.036], [6.739, 1.217, 8.609], [2.756, 3.198, 8.988], [2.63, 8.744, 7.8], [8.767, 8.796, 4.41], [2.145, 8.061, 1.514], [2.866, 3.503, 3.731], [6.331, 4.254, 3.225], [8.119, 6.234, 2.439], [5.117, 2.464, 4.748]], "Si": [[9.82, 9.145, 9.661], [8.037, 0.76, 7.84], [5.156, 1.373, 8.489], [5.308, 0.693, 1.187], [4.254, 8.773, 7.624], [0.726, 8.8, 1.525], [1.275, 8.202, 7.153], [3.464, 2.536, 4.88], [5.09, 8.003, 4.58], [7.182, 5.666, 3.597], [3.713, 8.276, 1.944], [3.427, 2.798, 0.194], [0.214, 2.4, 7.894], [7.576, 8.947, 5.533], [0.178, 8.385, 4.412], [9.543, 2.386, 3.654], [1.203, 0.673, 5.62], [8.589, 6.541, 0.877], [4.398, 6.071, 6.408], [0.707, 1.593, 0.699], [3.616, 3.752, 7.709], [6.286, 2.538, 3.55], [7.493, 5.983, 6.415]], "Y": [[8.352, 10.222, 2.468], [10.236, 5.619, 8.517], [1.275, 4.994, 5.193], [5.191, 6.186, 9.743], [4.153, 5.058, 2.893]]}}, "run_times": ["a learned potential's quench at 7 K/ps in LAMMPS, 4 melts to a run, 4 runs (397 to 400 atoms): 3,456 to 3,578 s each on 4 vCPUs (AMD EPYC).", "a learned potential's quench of 6 small cells in LAMMPS (78 atoms): 257 s on 4 vCPUs (AMD EPYC).", "r²SCAN relaxation, 6 runs (78 to 83 atoms): 33 to 94 s each on 16 vCPUs (Intel Xeon).", "r²SCAN single point, 6 runs (78 to 83 atoms): 7 to 16 s each on 16 vCPUs (Intel Xeon).", "HSE06 single point, 6 runs (78 to 83 atoms): 22 to 38 s each on 16 vCPUs (Intel Xeon)."]}